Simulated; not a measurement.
{"reaction": "SiHCl3 + SiH(CH3)3 → SiH2Cl2 + SiCl(CH3)3", "what": "Exchange of ligands in the gas: Cl on Si changes places with H on the Si of SiH(CH3)3.", "about": "One reaction of two uncharged molecules in the gas. The first is a precursor for atomic layer or chemical vapour deposition, a fragment of one or the product of its earlier exchanges, and the other a co-reactant, etchant, by-product or radical that it may meet. Such reactions run where doses overlap, and are only analogues of those on a surface. The reaction was listed by rule, so the same pair may react faster in another way, and its molecules may never have been made. Each is taken as a monomer, though some, such as BH3 and many of Al's, dimerise. Formulas show which atoms are joined, and no multiple bonds.", "method": {"program": "PySCF 2.15.1, in Gaussian basis sets with density fitting. Elements beyond Kr have scalar-relativistic core potentials, and lighter ones no relativity.", "search": "The learned potential OrbMol-v2 searched each molecule's shapes, conformers and spins. It sought the path from random guesses with the bonds half made, and by drawing the free molecules together, and followed each saddle down on both sides. Isomers of one complex are taken to interconvert freely.", "structures": "The lowest few forms of each molecule and the lowest path's saddles were relaxed in ωB97X-D3(BJ), in def2-TZVP with def2-SVP on C and H. So were that path's intermediates, and the reactants' complex and the deepest one where the potential binds them by over 34 kJ/mol, in one whole spin. That functional also gave the harmonic vibrations (by finite differences), the dipoles, the Mayer bond orders and the Hirshfeld charges, whose free atoms are spherical, spin-restricted Hartree–Fock ones.", "energies": "Single points on those structures in def2-TZVPD, with no counterpoise correction. ωB97M-V is the main method, and each molecule has the spin that is lowest in it. Open shells are unrestricted, and so is a singlet saddle, pair's complex or molecule with a partly filled d shell, where ωB97X-D3(BJ) finds that lower. Those states were tested for stability only in that functional, from which the others start. The d⁰ molecules of Cr, Ru and Os were tested too, unless a doubt says otherwise, but are taken as open shells only where all four functionals prefer that by 8 kJ/mol or more, since exact exchange favours it. Other singlet molecules are restricted and untested. r²SCAN has no exact exchange, and usually puts barriers too low. Spin–orbit coupling is left out, but for the levels of free O, OH and halogen atoms, which are from separate first-order PBE0 runs in our DFT code.", "CCSD(T)": "On restricted Hartree–Fock orbitals with a frozen core, in def2-TZVPP, plus MP2's change on going to def2-QZVPP. It isn't extrapolated to a complete basis. Transition metals' outer s and p shells, and the d shells of Ga to Br and In to I, are correlated in these valence bases with no counterpoise correction, which overbinds their saddles and complexes (by up to 26 kJ/mol, or 39%, in a few tests in MP2).", "thermal_terms": "Ideal gases at 1 bar, of rigid rotors with unscaled harmonic vibrations, each in one conformer. The entropy of modes under about 100 cm⁻¹ is damped by Grimme's formula. All the methods share these terms.", "rates": "Transition-state theory from the free reactants over each saddle, with Eckart's tunnelling. That is in series with their meeting, as hard spheres 5 Å across, and with the products' parting, by detailed balance with such a meeting (or for a single product, with its falling apart at kT/h). They're forward rates, in the limit of high pressure, with any complex in a steady state. An error of 10 kJ/mol changes one eightfold at 300 °C. The shared entropies' error can be tenfold too, and isn't in the spread."}, "known_errors": ["Against measurements on small molecules, ωB97M-V missed three of our five marks. Its reaction enthalpies are off by 7 kJ/mol on average (8%) in 27 cases with no transition metal, which passed, and by 20 (24%) in 14 with one, which missed. Its 16 rates of abstraction are off threefold on average, which passed. Its 12 other rates are off twentyfold, and their changes between like cases by 106%, which missed. The worst are its only two of transition metals: Ti(NMe2)4 with NH3 is ten million times too slow, for no known reason, and Fe(CO)4 with H2, which changes spin, 20,000 times too fast. Its 20 activation energies are off by 7 kJ/mol (42%), which missed. In that order CCSD(T), which lacks that Ti case, is off by 6%, 16%, elevenfold, eightfold and 21%. Four more cases have no calculated rate. Nearly all the rates are of silanes and germanes, and none is of Mo, W, Ru, Rh or Ir, nor of an exchange between centres, a silylation, an addition to an oxo or a transfer of O.", "In 47 random cases with a rate, most of them small, a separate search from other random starts gave one over ten times higher in 1 (2%), by 300,000 times, and over ten times lower in 2.", "DFT refines only the potential's lowest saddle for a stage, unless that fails. "], "molecules": {"SiHCl3": {"spin": "singlet", "reacting_bonds": ["Si–Cl 2.03 Å, order 1.22"], "charges_e": ["Si +0.35"], "dipole_D": 0.83, "symmetry_number": 3}, "SiH(CH3)3": {"spin": "singlet", "reacting_bonds": ["Si–H 1.49 Å, order 0.94"], "charges_e": ["Si +0.36"], "dipole_D": 0.64, "symmetry_number": 3}, "SiH2Cl2": {"spin": "singlet", "reacting_bonds": ["Si–H 1.47 Å, order 0.94"], "charges_e": ["Si +0.35"], "dipole_D": 1.23, "symmetry_number": 2}, "SiCl(CH3)3": {"spin": "singlet", "reacting_bonds": ["Si–Cl 2.08 Å, order 1.09"], "charges_e": ["Si +0.39"], "dipole_D": 2.32, "symmetry_number": 3}}, "reaction_enthalpy_at_298_K_kJ_mol": {"ωB97M-V": -21.1, "PW6B95-D3(BJ)": -20.0, "PBE0-D3(BJ)": -20.7, "r²SCAN-D4": -19.9, "CCSD(T)": -20.4, "range": "1.2 kJ/mol, 6% of their mean size", "signs": "agree"}, "of_which_zero_point_kJ_mol": 0.0, "reaction_entropy_at_298_K_J_mol_K": 3.7, "ωB97M-V_reaction_free_energy_at_1_bar_kJ_mol": {"100 °C": -22.5, "200 °C": -22.9, "300 °C": -23.3, "400 °C": -23.7}, "paths": [{"whole_spin": "singlet", "tries": 128, "path": "The lowest found. A lower one may exist.", "stages": [{"saddle_between": "the reactants' complex and the products' complex, by descents on the potential, whose saddle is like this one", "imaginary_mode_cm-1": "218i", "enthalpy_over_the_free_reactants_at_298_K_kJ_mol": {"ωB97M-V": 153.4, "PW6B95-D3(BJ)": 144.6, "PBE0-D3(BJ)": 141.9, "r²SCAN-D4": 147.2, "CCSD(T)": 166.7, "range": "24.8 kJ/mol, 16% of their mean size", "signs": "agree"}, "of_which_zero_point_kJ_mol": 4.0, "entropy_at_298_K_J_mol_K": -164.4, "parting": ["Si–Cl 2.35 Å, order 0.67", "Si–H 1.75 Å, order 0.33"], "forming": ["Si–H 1.54 Å, order 0.60", "Si–Cl 2.58 Å, order 0.41"], "other_bonds_between_the_two": ["Si–Si 2.94 Å, order 0.17"], "charge_on_the_first_reactants_atoms_e": -0.21, "structure_Å": "Cl 0.00 0.00 0.00; Si 1.08 -1.65 0.55; H 0.65 -2.95 0.04; Cl 2.52 -1.54 -1.30; Cl 0.45 -1.92 2.55; C 5.07 -1.03 0.58; H 5.41 -1.31 -0.42; H 5.85 -0.44 1.08; H 4.91 -1.94 1.17; Si 3.52 0.00 0.50; H 2.41 -1.18 1.16; C 3.18 0.83 2.14; H 3.89 1.66 2.28; H 2.16 1.26 2.16; H 3.27 0.14 2.99; C 3.43 1.33 -0.79; H 3.95 2.22 -0.41; H 2.38 1.59 -0.98; H 3.88 1.01 -1.74"}]}], "rates": {"°C": [100, 200, 300, 400], "log10_rate_constant_cm3_per_molecule_and_s": {"ωB97M-V": [-36.6, -31.9, -28.9, -26.8], "PW6B95-D3(BJ)": [-35.3, -31.0, -28.1, -26.1], "PBE0-D3(BJ)": [-35.0, -30.7, -27.9, -25.9], "r²SCAN-D4": [-35.7, -31.3, -28.3, -26.3], "CCSD(T)": [-38.4, -33.4, -30.1, -27.8], "range": [3.4, 2.7, 2.2, 1.9]}, "ωB97M-V_log10_chance_per_collision": [-27.1, -22.5, -19.5, -17.4], "ωB97M-V_limited_at_300_°C_by": "a saddle", "ωB97M-V_tunnelling_factor_at_the_highest_saddle": [1.0, 1.0, 1.0, 1.0]}, "run_times": ["search over shapes, conformers and spins, with the learned potential OrbMol-v2, 4 runs (5 to 14 atoms): 13 to 29 s each on 4 vCPUs (AMD EPYC, Intel Xeon).", "ωB97X-D3(BJ) relaxations and vibrations, and single points in four functionals, in PySCF, 2 runs (5 to 14 atoms): 83 to 279 s each on 8 vCPUs (Intel Xeon).", "ωB97X-D3(BJ) relaxations and vibrations, and single points in four functionals, in PySCF, 2 runs (5 to 14 atoms): 66 to 213 s each on 4 vCPUs (AMD EPYC).", "search for a reaction's path, with the learned potential OrbMol-v2, 2 runs (19 atoms): 447 to 623 s each on 16 vCPUs (AMD EPYC).", "ωB97X-D3(BJ) saddle search and vibrations, and single points in four functionals, in PySCF (19 atoms): 1,663 s on 8 vCPUs (AMD EPYC).", "CCSD(T) in a triple-zeta basis, and MP2 in that and a quadruple-zeta one, in PySCF (19 atoms): 2,574 s on 32 vCPUs (AMD EPYC).", "CCSD(T) in a triple-zeta basis, and MP2 in that and a quadruple-zeta one, in PySCF, 2 runs (5 atoms): 63 to 143 s each on 4 vCPUs (AMD EPYC).", "CCSD(T) in a triple-zeta basis, and MP2 in that and a quadruple-zeta one, in PySCF (14 atoms): 525 s on 8 vCPUs (Intel Xeon).", "CCSD(T) in a triple-zeta basis, and MP2 in that and a quadruple-zeta one, in PySCF (14 atoms): 504 s on 16 vCPUs (AMD EPYC)."]}